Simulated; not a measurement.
{"formula": "La6TcBr10", "space_group": "P-1", "property": "effective masses", "method": {"name": "r²SCAN+rVV10 without spin–orbit coupling or phonons, as the bare bands' conductivity masses, averaged over each edge's carriers at 300 K", "program": "The DFT code and BoltzTraP2 26.3.1"}, "notes": ["A carrier's mass is the harmonic mean over directions.", "The distance to the next band is the least at one k-point, among the states within 0.1 eV of the edge.", "The moments are held in their order, which a real crystal may have lost at 300 K. Another order, even of nearly the same energy, can halve or double a heavy mass.", "Values are capped at 50 mₑ. A heavier mass is only rough, and the interpolation's noise can make it far too light.", "The remaining notes are on the crystal's structure and ground state.", "r²SCAN+rVV10 can choose the wrong magnetic order, or give one to a crystal that really has none."], "caution": "Some of these results are doubtful; see the notes after them.", "values": {"electron_mass_mₑ": 4.1, "electron_masses_by_direction_mₑ": {"at 19° from [10−1]": 1.9, "at 10° from [101]": 5.2, "at 8° from the normal to the ac plane": 31}, "electron_density_of_states_mass_mₑ": 4.0, "effective_density_of_conduction_states_at_300_K_per_cm3": 2e+20, "distance_to_the_next_conduction_band_of_its_spin_eV": 0.07, "hole_mass_mₑ": 28, "hole_masses_by_direction_mₑ": {"at 9° from c": 15, "at 15° from [1−10]": 40, "at 20° from the normal to the bc plane": "over 50"}, "hole_density_of_states_mass_mₑ": 10, "effective_density_of_valence_states_at_300_K_per_cm3": 8.1e+20, "distance_to_the_next_valence_band_of_its_spin_eV": 0.01}, "structure": {"cell": {"a": 7.716, "b": 9.513, "c": 9.613, "alpha": 111.59, "beta": 108.01, "gamma": 97.4}, "sites": [["La", "2i", 0.0111, 0.8871, 0.6851], ["La", "2i", 0.1286, 0.7521, 0.0443], ["La", "2i", 0.3783, 0.1982, 0.1527], ["Tc", "1a", 0, 0, 0], ["Br", "2i", 0.1024, 0.8365, 0.3724], ["Br", "2i", 0.1822, 0.6247, 0.723], ["Br", "2i", 0.266, 0.4593, 0.0727], ["Br", "2i", 0.3935, 0.291, 0.4865], ["Br", "2i", 0.4426, 0.0761, 0.8233]], "relaxed_in": "r²SCAN+rVV10", "starting_structure": "a guess, made by putting other elements into another crystal's structure, and relaxing or resizing it with learned potentials"}, "ground_state": {"method": "r²SCAN+rVV10", "program": "dft", "energy_above_hull_meV_per_atom": 0, "magnetic_order": "antiferromagnetic"}, "notes_on_the_results": {"notes": ["Holes: 14.8 mₑ at 9° from c, 40.2 at 15° from [1−10] and 78 at 20° from the normal to the bc plane, with a harmonic mean of 28.5. Their density-of-states mass, with all bands and valleys, is 10.2 mₑ. At the edge's own wavevector, the next band of its spin lies 0.06 eV lower. Among the states within 0.1 eV of the edge, that vertical distance falls to about 0.01 eV.", "The magnetic cell is twice as large as the crystal's primitive cell. That folds the bands, so the next band can be the same one, brought from another wavevector.", "The remaining notes are on the crystal's structure and ground state.", "Where a spin is spread over several atoms, as here, the gap in r²SCAN+rVV10 was typically about half of HSE06's in our tests."], "on_the_method": {"known_error": "We have no test on magnets or on bands as narrow as its electrons' and holes', whose masses depend strongly on the functional, and whose real carriers often hop as small polarons."}}, "run_times": {"this_property": ["r²SCAN+rVV10 single point with band energies, 5 runs (34 atoms, 48 k-points, spin-polarised): from 2.1 min (bands at 26 k-points) to 11 min (bands at 320 k-points) on 16 vCPUs (Intel Xeon), summing to 36 min.", "BoltzTraP2, band interpolation and Boltzmann transport (34 atoms, 14 bands, 363 irreducible k-points): 4 s on 4 vCPUs (AMD EPYC).", "Together these used 9.5 vCPU-hours."]}}